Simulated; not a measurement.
{"formula": "ZnP2N4", "space_group": "R-3", "property": "lattice thermal conductivity", "of": {"temperature_K": 300}, "method": {"name": "the phonons' Boltzmann equation with three-phonon, four-phonon and isotope scattering, and wave-like tunnelling between branches, on forces from r²SCAN", "program": "The DFT code, phono3py 4.13 and FourPhonon 1.3, with our own scripts for the force constants", "known_error": "Our test against measurement left out runs that failed such a check."}, "notes": ["The crystal is taken as perfectly ordered, and any mixing of its elements on one kind of site, as in a solid solution, would usually lower the conductivity, and greatly if their masses differ widely.", "An element's sites are numbered in the order in which the structure lists them.", "Wavevectors q are in the reciprocal axes of the conventional cell. After ≡ comes the shortest equivalent one.", "The remaining notes are on the crystal's structure and ground state.", "The gap in r²SCAN is typically 20 to 30% too narrow, by our tests."], "caution": "Some of these results are doubtful; see the notes after them.", "values": {"conductivity_W_per_m_K": null}, "structure": {"cell": {"a": 13.271, "c": 8.724}, "sites": [["Zn", "18f", 0.0179, 0.2123, 0.2548], ["P", "18f", 0.004, 0.2024, 0.9173], ["P", "18f", 0.0223, 0.2147, 0.584], ["N", "18f", 0.0031, 0.6509, 0.7524], ["N", "18f", 0.0613, 0.194, 0.7537], ["N", "18f", 0.0886, 0.2122, 0.0568], ["N", "18f", 0.1069, 0.2172, 0.4462]], "relaxed_in": "r²SCAN", "starting_structure": "a guess, made by putting other elements into another crystal's structure, and relaxing or resizing it with learned potentials"}, "ground_state": {"method": "r²SCAN", "program": "dft", "energy_above_hull_meV_per_atom": 0, "magnetic_order": "none"}, "notes_on_the_results": {"notes": ["The conductivity isn't settled, since the mesh of phonons is too coarse for it.", "The solution itself came to 23.7 W/(m K), as a mean over directions. That and the figures below may be far off, and count as no values. The force constants were fitted to the forces in 48 randomly displaced supercells, with Born charges found by perturbation theory with r²SCAN.", "By direction, the solution came to 19.7 W/(m K) in the plane of a and b, and 31.6 along c.", "The heat capacity is 2.26 MJ/(m³ K). In displacements as large as classical thermal motion's, the cubic forces are 11% of the harmonic ones. The strongest bonds set that figure, which says little of a loosely held atom. Over all the modes, most of which carry little heat, the phonons' widths are on average 0.6% of their frequencies. Four-phonon collisions make 3% of the scattering of those that carry the heat.", "Half of the heat is carried by phonons below 80 cm⁻¹, and nine tenths below 136, in a spectrum that reaches 1222. Half is carried by free paths of over 250 nm, in modes that hold 0.43% of the heat capacity. Half is carried by phonons that are faster than 4.7 km/s, and half by those that live longer than 50 ps. These medians follow whichever modes still carry the heat, so more scattering can raise them.", "By frequency, in steps of 50 cm⁻¹ from zero, the shares of the heat are 27, 48, 16, 2, 2 and 1%, with 4% above 300. By branch, counted from the lowest at each wavevector, the first 6 carry 32, 37, 21, 1, 0 and 0%, and the other 120 together 9%.", "These are the 8 modes with the largest shares of the heat on this mesh of 135 wavevectors, each with its number of equivalent wavevectors, its frequency, speed and lifetime, and their joint share: branch 1 at q = (1/3, 0, 0), ×6, 45 cm⁻¹, 4.5 km/s, 140 ps, 10.3%; branch 2 at q = (1/3, 0, 0), ×6, 47 cm⁻¹, 4.8 km/s, 94 ps, 7.5%; branch 3 at q = (1/3, 0, 0), ×6, 87 cm⁻¹, 7.8 km/s, 32 ps, 6.6%; branch 3 at q = (0, 0, 1/5), ×2, 82 cm⁻¹, 10 km/s, 65 ps, 6.0%; branch 2 at q = (1/3, 0, 1/5), ×6, 72 cm⁻¹, 5.3 km/s, 58 ps, 4.6%; branch 2 at q = (0, 1/3, 1/5), ×6, 72 cm⁻¹, 5.3 km/s, 57 ps, 4.5%; branch 1 at q = (0, 0, 1/5), ×2, 35 cm⁻¹, 4.7 km/s, 220 ps, 4.4%; branch 2 at q = (0, 0, 1/5), ×2, 35 cm⁻¹, 4.7 km/s, 220 ps, 4.4%. The modes nearest Γ also stand for the longer waves that the mesh misses, so their shares, and those of the lowest frequencies, depend on the mesh.", "It would be 3% higher without four-phonon scattering, 2% higher with one isotope of each element, and the same by relaxation times, which treat every collision as resisting the flow. Tunnelling between modes gives 2% of it, or 0.56 W/(m K), which is left out of the shares of the heat above. Our own correction for the longest sound waves, which phono3py's mesh samples poorly, gives 23% of the conductivity. In grains of 100 nm, whose walls scatter every phonon, it is 7.92 W/(m K), or 33% as much. That includes 0.55 W/(m K) of tunnelling, which was calculated again with the walls' scattering added to the modes' widths. Of the heat in those grains, tunnelling aside, half is carried below 104 cm⁻¹ and nine tenths below 353, and the lowest three branches carry 70%. With tunnelling, the conductivity within such a grain is 6.39 W/(m K) along a, 6.39 along b and 11.0 along c.", "By the fitted force constants, the lowest optical mode at Γ is 124 cm⁻¹, moving the atoms mostly perpendicular to c, with 74% of its kinetic energy on Zn, 14% on P and 13% on N; and the lowest mode of the waves that double the cell, at q = (0, 1/2, 1) ≡ (1/2, 1/2, 0), is 78 cm⁻¹, moving the atoms mostly perpendicular to c, with 43% of its kinetic energy on Zn, 30% on N and 27% on P (14% on P2 and 14% on P1). A mode can be low because its atoms are heavy, so these shares needn't show which atom is held most loosely.", "A separate calculation of its harmonic spectrum, by frozen waves, found no imaginary mode at its own wavevectors."]}, "run_times": {"this_property": ["Drawing of randomly displaced supercells: 5 s on 4 vCPUs (AMD EPYC).", "r²SCAN single point, 52 runs: from 6 s (126 atoms, 4 k-points) to 98 s (210 atoms, 2×2×2 k-mesh) on 16 vCPUs, summing to 19 min.", "r²SCAN DFPT permittivity and Born charges with their ground state (42 atoms, 3×3×3 k-mesh, further k-points of its own for the field's response): 24 s on 16 vCPUs (Intel Xeon).", "phono3py and FourPhonon, phonon Boltzmann transport with three-phonon scattering and randomly sampled four-phonon processes, after a fit of force constants to given forces (42 atoms, 135 three-phonon q-points): 12 min on 16 vCPUs (AMD EPYC).", "Together these used 8.2 vCPU-hours."]}}